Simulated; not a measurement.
{"formula": "CuOsF7", "space_group": "Imma", "property": "band gap", "method": {"name": "HSE06, without phonons or spin–orbit coupling", "program": "dft", "known_error": "In our tests on 44 magnetic insulators of 3d metals, HSE06 missed the measured gap, mostly an edge of absorption, by 0.7 eV on average, and was usually too wide."}, "notes": ["Excitations within a partly filled d shell can absorb light far below this gap.", "Spin–orbit coupling, which is left out, may change this gap.", "Coordinates of k are in the reciprocal axes of the conventional cell.", "The remaining notes are on the crystal's structure and ground state.", "The magnetic orders were compared without spin–orbit coupling, which is strong on Os, and can change which is lowest.", "r²SCAN can choose the wrong magnetic order, or give one to a crystal that really has none."], "caution": "The crystal's structure or ground state is in some doubt; see the notes after the results.", "structure": {"cell": {"a": 7.026, "b": 11.151, "c": 6.937}, "sites": [["Cu", "4c", 0.25, 0.25, 0.25], ["Os", "4a", 0, 0, 0], ["F", "4e", 0, 0.25, 0.3298], ["F", "8h", 0, 0.0295, 0.7354], ["F", "16j", 0.1897, 0.1197, 0.037]], "relaxed_in": "r²SCAN", "starting_structure": "a guess, made by putting other elements into another crystal's structure, and relaxing or resizing it with learned potentials"}, "values": {"band_gap_eV": 3.34, "gap_type": "indirect", "valence_top_at": "zone-boundary point k = (0.5, 0.5, 0)", "conduction_bottom_at": "zone-boundary point k = (0.5, 0, 0.5)", "least_direct_gap_eV": 3.38, "least_direct_gap_at": "zone-boundary point k = (0.5, 0.5, 0)", "band_gap_with_spin_orbit_eV": null}, "ground_state": {"method": "r²SCAN", "program": "dft", "energy_above_hull_meV_per_atom": 6, "band_gap_eV": 1.15, "band_gap_with_spin_orbit_eV": 1.07, "magnetic_order": "antiferromagnetic"}, "notes_on_the_results": {"notes": ["HSE06 with spin–orbit coupling isn't set up here for magnets. The change that the coupling makes in r²SCAN would leave a gap of 3.26 eV, but what it does to this partly filled shell there needn't hold in HSE06.", "The remaining notes are on the crystal's structure and ground state.", "In rougher runs, whose k-points may differ, another magnetic order lies only 1.9 meV per Cu or Os atom above the one that is given, and has a gap in r²SCAN that is about 0.3 eV narrower.", "In its magnetic order, a distortion strains the crystal by up to 1.0% and shifts atoms by up to 0.03 Å, which is averaged out in the structure that is given."]}, "run_times": {"this_property": ["HSE06 single point with band energies (18 atoms, 3×3×3 k-mesh, bands at 9 k-points, spin-polarised): 79 s on 16 vCPUs (Intel Xeon)."]}}